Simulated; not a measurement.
{"property": "segregation of a dopant, solute or vacancy to a planar fault", "host": "GaAs", "host_structure": "zinc-blende", "fault": "extrinsic stacking fault on (1 1 1)", "guest": "Tl on a site of Ga, neutral", "series": ["Guests on sites of Ga at the extrinsic stacking fault on (1 1 1) in zinc-blende GaAs"], "definition": "A segregation energy is that of the cell with the guest at a site, less that with it at the reference, 11.1 Å from the fault's middle. A negative one means that the fault binds the guest. The record is for this charge alone, which needn't be the stable one.", "method": "r²SCAN in VASP 6.6.1, with plane waves and PAW, in a fixed periodic cell of 168 sites, in which the faults lie 23 Å apart and the guest 13.9 Å from its images. The learned potential PET-MAD, which knows no charge, relaxed 24 starts, with the guest or its neighbours pushed off each site. r²SCAN relaxed every atom, from each ideal site, shaken and without symmetry. It took the PAW files As, Ga and Tl_d, and our own optimiser moved the atoms. Any Bader charges are critic2's, on VASP's grid, and any moments are within the PAW spheres. The plane waves had a cutoff of 350 eV, with Gaussian smearing of 0.01 eV, and energies are taken to zero width. The k-mesh was 2×2×1, shifted off Γ. Each final structure was run with and without spin, unless it had closed shells and a gap of over 0.4 eV, and the lower state kept. HSE06 and PBEsol repeated the main sites as single points on r²SCAN's structures, at 350 and 350 eV. The structures were scaled by 1.002 for PBEsol, which brings the pure host to that functional's own volume. HSE06 began from r²SCAN's spin, at the one k-point (¼, ¼, ¼) and with a coarser grid for the orbitals, and its energies add r²SCAN's change from those to its own mesh and grid. There is no spin–orbit coupling, and no vibration or temperature. Neighbours are listed out to 3.00 Å, or to 1.22 times the nearest one's distance if that is more. The clean fault's and the perfect crystal's values are from smaller cells, with their own meshes and cutoffs.", "known_errors": "No segregation energy has been checked against a measurement. Wider or longer cells moved ten guests' energies by 0.003 eV (3%) on average, and at most by 0.019. A search with about three times the starts, and harder shakes, changed one of 32 cases drawn at random by over 0.01 eV: an interstitial H, by 0.08. None of those guests had a lone pair. Any checks and tests that are quoted were made in another program, our DFT code, on like cells. On 33 cases in semiconductors, the two programs' segregation energies differed on average by 0.005 eV (2%) in r²SCAN and 0.004 (2%) in HSE06, and at most by 0.04 of 1.5 eV.", "segregation_energy_on_the_site_nearest_the_fault's_middle_eV": {"r2SCAN": 0.0, "HSE06": 0.002, "PBEsol": 0.004}, "lowest_site_near_the_fault": {"height_ang": 2.05, "segregation_energy_eV": {"r2SCAN": -0.033, "HSE06": -0.03, "PBEsol": -0.028}}, "sites": [{"height_ang": -1.23, "segregation_energy_eV": {"r2SCAN": 0.0, "HSE06": 0.002, "PBEsol": 0.004}, "r2SCAN": {"without_the_guest": {"stacking": "cubic", "neighbours_ang": "4 As at 2.456"}, "neighbours_ang": "1 As at 2.632, 3 As at 2.638", "move_off_the_site_ang": 0.0, "bader_charge_e": 0.4, "gap_on_a_mesh_that_misses_the_band_edges_eV": 1.71}}, {"height_ang": 2.05, "segregation_energy_eV": {"r2SCAN": -0.033, "HSE06": -0.03, "PBEsol": -0.028}, "r2SCAN": {"without_the_guest": {"stacking": "hexagonal", "neighbours_ang": "3 As at 2.458, 1 As at 2.470"}, "neighbours_ang": "3 As at 2.638, 1 As at 2.646", "move_off_the_site_ang": 0.01, "bader_charge_e": 0.4, "gap_on_a_mesh_that_misses_the_band_edges_eV": 1.7}}, {"height_ang": -4.52, "segregation_energy_eV": {"r2SCAN": -0.033}, "r2SCAN": {"without_the_guest": {"stacking": "hexagonal", "neighbours_ang": "3 As at 2.458, 1 As at 2.469"}, "neighbours_ang": "3 As at 2.638, 1 As at 2.645", "move_off_the_site_ang": 0.01, "bader_charge_e": 0.4, "gap_on_a_mesh_that_misses_the_band_edges_eV": 1.7}}, {"height_ang": 5.34, "segregation_energy_eV": {"r2SCAN": -0.006}, "r2SCAN": {"without_the_guest": {"stacking": "cubic", "neighbours_ang": "4 As at 2.457"}, "neighbours_ang": "4 As at 2.637", "move_off_the_site_ang": 0.01, "bader_charge_e": 0.4, "gap_on_a_mesh_that_misses_the_band_edges_eV": 1.7}}, {"height_ang": 8.61, "segregation_energy_eV": {"r2SCAN": 0.002}, "r2SCAN": {"without_the_guest": {"stacking": "cubic", "neighbours_ang": "4 As at 2.456"}, "neighbours_ang": "4 As at 2.635", "move_off_the_site_ang": 0.0, "bader_charge_e": 0.4, "gap_on_a_mesh_that_misses_the_band_edges_eV": 1.71}}, {"height_ang": -11.07, "role": "the reference", "stands_at_eV": 0.0, "r2SCAN": {"without_the_guest": {"stacking": "cubic", "neighbours_ang": "4 As at 2.456"}, "neighbours_ang": "4 As at 2.635", "move_off_the_site_ang": 0.0, "bader_charge_e": 0.4, "gap_on_a_mesh_that_misses_the_band_edges_eV": 1.72}}], "change_in_the_fault's_energy_for_each_percent_of_those_sites_mJ_per_m2": {"about": "It's an estimate for dilute guests spread at random, with no segregation. One part sums the energies on the 4 atomic planes of Ga nearest the fault, and is uncertain by about 0.2, from the reference alone. The other is from the fault's own stress, as each per cent changes the lattice by +0.096%, taken as alike along all axes.", "r2SCAN": -0.2, "its_parts": {"from_the_sites": -0.8}}, "relaxation_volume_at_the_reference_from_the_cell's_pressure_r2SCAN_ang3": 13.1, "clean_fault_r2SCAN": {"energy_mJ_per_m2": 49.5, "expansion_along_the_normal_ang": 0.04, "volume_for_each_site_ang3": 22.85}, "perfect_crystal_r2SCAN": {"space_group": "F-43m (216)", "unstrained_cell_to_which_the_indices_refer": {"a_ang": 5.672, "b_ang": 5.672, "c_ang": 5.672, "alpha": 90.0, "beta": 90.0, "gamma": 90.0}, "bulk_modulus_at_fixed_shape_and_sites_GPa": 74, "unstrained_gap_on_its_own_denser_mesh_eV": 0.98}, "structures_r2SCAN": {"about": "The atoms are those nearest the guest, in Å from it, with z along the fault's normal.", "cell_ang": [[12.032, -6.947, 0.0], [0.0, 13.893, 0.0], [0.0, 0.0, 22.962]], "at_a_height_of_-1.23_ang": ["Tl 0.000 0.000 0.000", "As -0.001 0.001 2.632", "As 2.152 -1.243 -0.881", "As -2.154 -1.242 -0.881", "As -0.003 2.486 -0.881", "Ga 4.053 -0.003 0.002", "Ga 2.021 3.514 0.002", "Ga 2.027 -3.511 0.002", "Ga -2.033 -3.509 0.001", "Ga -4.057 -0.002 0.002", "Ga -2.028 3.513 0.002", "Ga -0.002 -2.340 3.321", "Ga 2.026 1.171 3.321", "Ga -2.029 1.172 3.321", "Ga 2.030 -1.172 -3.329", "Ga -2.033 -1.172 -3.329", "Ga -0.002 2.347 -3.329", "As -0.001 0.001 -4.093"], "at_the_reference": ["Tl 0.000 0.000 0.000", "As 2.149 1.241 -0.883", "As 0.001 -2.482 -0.883", "As -2.150 1.240 -0.884", "As 0.001 0.000 2.636", "Ga 2.030 3.509 -0.004", "Ga 4.054 0.004 -0.004", "Ga -2.024 -3.512 -0.004", "Ga -2.030 3.509 -0.004", "Ga 2.024 -3.513 -0.004", "Ga -4.055 0.004 -0.003", "Ga -2.028 -1.171 3.315", "Ga 2.029 -1.172 3.314", "Ga 0.000 2.342 3.314", "Ga 0.001 -2.345 -3.318", "Ga 2.032 1.173 -3.318", "Ga -2.030 1.172 -3.319"]}, "run_times": ["r²SCAN relaxation of the perfect crystal, in VASP (2 atoms): 119 s on 16 vCPUs (AMD EPYC).", "r²SCAN relaxation of a fault, with single points of it and of the perfect crystal, in VASP (14 atoms): 444 s on 32 vCPUs (AMD EPYC).", "a search of a guest's sites and forms on the learned potential PET-MAD (168 atoms): 74 s on 16 vCPUs (Intel Xeon).", "r²SCAN runs of the wide cell without a guest, in VASP, 2 runs (168 atoms): 444 to 2,397 s each on 32 vCPUs (AMD EPYC).", "r²SCAN relaxation and single point of a guest at one site, in VASP, 6 runs (168 atoms): 1,053 to 2,226 s each on 32 vCPUs (AMD EPYC, Intel Xeon).", "HSE06 single points on r²SCAN's structures, in VASP, 3 runs (168 atoms): 1,878 to 2,026 s each on 32 vCPUs (AMD EPYC).", "PBEsol search for the perfect crystal's volume, in VASP (2 atoms): 22 s on 16 vCPUs (Intel Xeon).", "PBEsol single points on r²SCAN's structures, in VASP, 3 runs (168 atoms): 153 to 302 s each on 32 vCPUs (AMD EPYC, Intel Xeon)."]}